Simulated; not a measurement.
{"series": "Paramagnetic pairs with N on a site of As in zinc-blende GaAs, at the charge 0", "what_changes": "its partner (a small v is a vacancy)", "about": "These values are gathered from the members' own records, and the series may have further members that aren't given here. A pair of members is compared in the methods that have both. The methods disagree on it if two put it in opposite orders, each by more than any stated margin, and it's otherwise too close to tell if one is within that margin. Signs are counted likewise. A percentage is null where the mean size is within the margin. Agreement between methods doesn't show that they're right.", "quantities": [{"quantity": "the principal hyperfine coupling of ⁷⁵As, for the shell and along the axis where it's largest in HSE06, in MHz", "methods_and_checks": ["These are calculated by DFT in VASP, in HSE06, a dielectric-dependent PBE0, r²SCAN and PBEsol, all at HSE06's static structure, with no spin–orbit coupling. Even in the hybrids, a small isotropic part can be off by tens of per cent or more for that reason, as each record's tests on radicals show. Each cell has one k-point. For the same spin density a coupling goes as 1/S. Against measured couplings, HSE06's median error in size was 7% for nuclei other than transition-metal guests' own, which passed our check, and 39% for those, which missed it: d³ and d⁵ ions were too small, and the d⁷ and d⁸ ions of Co, Ni and Cu too large."], "members": [{"member": "Ga_As, S = 1", "note": "another state is close", "HSE06": 41.7, "DD-PBE0": 39.7, "r²SCAN": 45.8, "PBEsol": 39.7}, {"member": "H_i, S = 1/2", "HSE06": 97.1, "DD-PBE0": 88.4, "r²SCAN": 104.0, "PBEsol": 78.7}, {"member": "O_As, S = 1/2", "note": "never the lowest charge", "HSE06": 206.0, "DD-PBE0": 185.0, "r²SCAN": 203.0, "PBEsol": 167.0}, {"member": "S_As, S = 1/2", "note": "never the lowest charge; its spin is spread widely", "HSE06": 203.0, "DD-PBE0": 168.0, "r²SCAN": 178.0, "PBEsol": 132.0}, {"member": "Se_As, S = 1/2", "note": "never the lowest charge; its spin is spread widely. In PBEsol this coupling differs between the one k-point and a mesh by 42% of the larger.", "HSE06": 190.0}, {"member": "Si_Ga, S = 1/2", "note": "never the lowest charge; its spin is spread widely. In PBEsol this coupling differs between the one k-point and a mesh by 44% of the larger.", "HSE06": 138.0, "DD-PBE0": 133.0, "r²SCAN": 135.0, "PBEsol": 123.0}, {"member": "Sn_Ga, S = 1/2", "HSE06": 190.0, "DD-PBE0": 167.0, "r²SCAN": 183.0, "PBEsol": 147.0}, {"member": "v_As, S = 1/2", "note": "never the lowest charge. In PBEsol this coupling differs between the one k-point and a mesh by 13% of the larger.", "HSE06": 222.0, "DD-PBE0": 209.0, "r²SCAN": 219.0, "PBEsol": 202.0}]}, {"quantity": "the principal hyperfine coupling of ⁶⁹Ga, for the shell and along the axis where it's largest in HSE06, in MHz", "methods_and_checks": ["These are calculated by DFT in VASP, in HSE06, a dielectric-dependent PBE0, r²SCAN and PBEsol, all at HSE06's static structure, with no spin–orbit coupling. Even in the hybrids, a small isotropic part can be off by tens of per cent or more for that reason, as each record's tests on radicals show. Each cell has one k-point. For the same spin density a coupling goes as 1/S. Against measured couplings, HSE06's median error in size was 7% for nuclei other than transition-metal guests' own, which passed our check, and 39% for those, which missed it: d³ and d⁵ ions were too small, and the d⁷ and d⁸ ions of Co, Ni and Cu too large."], "members": [{"member": "Ga_As, S = 1", "note": "another state is close", "HSE06": 242.0, "DD-PBE0": 224.0, "r²SCAN": 220.0, "PBEsol": 216.0}, {"member": "H_i, S = 1/2", "HSE06": 1428.0, "DD-PBE0": 1250.0, "r²SCAN": 1362.0, "PBEsol": 1077.0}, {"member": "O_As, S = 1/2", "note": "never the lowest charge", "HSE06": 2518.0, "DD-PBE0": 2225.0, "r²SCAN": 2401.0, "PBEsol": 1948.0}, {"member": "S_As, S = 1/2", "note": "never the lowest charge; its spin is spread widely", "HSE06": 2598.0, "DD-PBE0": 2108.0, "r²SCAN": 2374.0, "PBEsol": 1692.0}, {"member": "Se_As, S = 1/2", "note": "never the lowest charge; its spin is spread widely. In PBEsol this coupling differs between the one k-point and a mesh by 19% of the larger.", "HSE06": 1260.0}, {"member": "Si_Ga, S = 1/2", "note": "never the lowest charge; its spin is spread widely. In PBEsol this coupling differs between the one k-point and a mesh by 19% of the larger.", "HSE06": 596.0, "DD-PBE0": 541.0, "r²SCAN": 592.0, "PBEsol": 474.0}, {"member": "Sn_Ga, S = 1/2", "HSE06": 93.4, "DD-PBE0": 90.6, "r²SCAN": 93.0, "PBEsol": 85.2}, {"member": "v_As, S = 1/2", "note": "never the lowest charge", "HSE06": 2482.0, "DD-PBE0": 2256.0, "r²SCAN": 2369.0, "PBEsol": 2065.0}]}]}